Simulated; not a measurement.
{"formula": "Ba4Pd5As5", "space_group": "Cmcm", "property": "orbital make-up of the electronic states", "method": {"name": "r²SCAN, with Löwdin's projections of the states", "program": "our DFT code", "known_error": "In our tests on 61 crystals, our DFT code and VASP agreed within 0.05 eV on a centre and 1 point on a share nine times in ten, but another choice of orbitals often changes a share by 10 to 60% of itself, and typically moves a centre by 0.1 eV, or by 0.3 for an early metal's d and 0.7 for a metal's p."}, "notes": ["Our DFT code projects the states on free atoms' orbitals, made orthogonal by Löwdin's method, and our own script averages over energy, so counts and shares are approximate.", "A shell's centre is the mean energy of the middle 80% of its filled states, over all its element's atoms, and its marks are the means around their 10% and 90% points. Its count includes its share of the bonds, so a formally empty shell has one too.", "Energies are from the Fermi level, and states are counted down to −12 eV, or −17 for Ba 5p, As 4s and As 4p. A shell may have gaps between its marks, so its centre is a mean and needn't be a level. Weight in a distant band can pull a mark far out, and the centre too.", "Densities of states are of both spins, and are converged to about 5%, except beside narrow peaks and in dips. Those at the Fermi level are averaged over about 0.1 eV, so beside a steep edge they take in its tail.", "The rest of the states lies in shells that aren't named, such as most elements' outer s, or in no orbital, as between the atoms. Most metals' empty p shells aren't projected on, so their neighbours' counts and shares take in part of that weight.", "The empty d shell of Ba is projected on for the shares, and not for the counts.", "The d shell of Ba is wide enough to take in part of the neighbours' states, so its weight at the Fermi level can be too high.", "These states are calculated without spin–orbit coupling, which would split Ba 5p."], "values": {"filled_shells": {"Ba 5p": {"electrons_per_atom": 6.0, "centre_eV": -13.23, "lower_mark_eV": -13.6, "upper_mark_eV": -12.1}, "Pd 4d": {"electrons_per_atom": 9.4, "centre_eV": -2.74, "lower_mark_eV": -4.2, "upper_mark_eV": -1.3}, "As 4s": {"electrons_per_atom": 1.7, "centre_eV": -10.77, "lower_mark_eV": -12.9, "upper_mark_eV": -6.5}, "As 4p": {"electrons_per_atom": 4.1, "centre_eV": -2.78, "lower_mark_eV": -5.6, "upper_mark_eV": -0.5}}, "states_at_the_fermi_level_per_eV_per_atom": 0.37, "mean_states_per_eV_per_atom_in_ranges_from_the_fermi_level": {"−1.5 to 0 eV": 0.66, "−0.3 to 0 eV": 0.42, "0 to 0.3 eV": 0.28, "0 to 1.5 eV": 0.28}, "shares_at_the_fermi_level_percent": {"As 4p": 47, "Pd 4d": 27, "Ba 5d": 19, "As 4s": 1, "the rest": 5}, "states_at_the_fermi_level_per_eV_per_atom_of_its_element": {"Ba 5d": 0.24, "Pd 4d": 0.28, "As 4s": 0.014, "As 4p": 0.48}}, "structure": {"cell": {"a": 4.413, "b": 33.234, "c": 9.22}, "sites": [["Ba", "8f", 0, 0.1932, 0.0021], ["Ba", "8f", 0, 0.4219, 0.5009], ["Pd", "4a", 0, 0, 0], ["Pd", "4c", 0, 0.1181, 0.25], ["Pd", "4c", 0, 0.5001, 0.25], ["Pd", "4c", 0, 0.7316, 0.25], ["Pd", "4c", 0, 0.8818, 0.25], ["As", "4c", 0, 0.0414, 0.25], ["As", "4c", 0, 0.2691, 0.25], ["As", "4c", 0, 0.3464, 0.25], ["As", "4c", 0, 0.6547, 0.25], ["As", "4c", 0, 0.9582, 0.25]], "relaxed_in": "r²SCAN", "starting_structure": "a guess, made by putting other elements into another crystal's structure, and relaxing or resizing it with learned potentials"}, "ground_state": {"method": "r²SCAN", "program": "our DFT code", "energy_above_hull_meV_per_atom": 0, "magnetic_order": "none"}, "notes_on_the_results": {"notes": ["Within 1.5 eV of the Fermi level the density of states, per eV and atom and averaged over about 0.1 eV, is highest (1.00) at −0.50 eV. Within 1.5 eV of the Fermi level it is lowest (0.13) at +0.85 eV."]}, "run_times": {"this_property": ["Our DFT code, r²SCAN single point with density of states, 2 runs (28 atoms, 256 k-points, 1,575-point k-mesh for the density of states): 8.0 to 11 min each on 16 vCPUs (Intel Xeon).", "Of these, the runs added for the analysis of the shells (methods run: r²SCAN) used 3.0 vCPU-hours.", "Of these, the runs added for the analysis of the Fermi level (methods run: r²SCAN) used 2.1 vCPU-hours.", "A calculation may also rest on runs that weren't added for it."]}}